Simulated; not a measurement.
{"material": "Fm-3m Th(110) on F-43m ZnTe(110)", "family": "metals on semiconductors and insulators", "design": {"substrate": "ZnTe", "film": "Th", "fit": 1}, "method": "One abrupt interface between two stoichiometric slabs in vacuum, at 0 K, with the film strained to the substrate. Indices are on the axes of each space group's standard setting. Each crystal was relaxed beforehand in r²SCAN+rVV10 in VASP. The learned potential PET-MAD ranked its faces and endings, and with D3 chose the arrangement, and but for magnetic metals and some other magnets set the film's thinning and inner displacements and each slab's far face, which DFT holds as they are. r²SCAN+rVV10 in our DFT code (PAW, 480 eV, dipole correction) relaxed up to 6 Å on each side of the interface, and the same atoms of each slab alone, for up to three pairs of endings. The values are those of the pair with the highest work of separation less the cost of its two cuts, which is the potential's less what the bare slabs gain in DFT. Band edges are those of the unstrained bulk crystals in HSE06, plus any spin–orbit shift from r²SCAN in VASP, lined up by the atoms' potentials in each slab's middle, and followed to the interface along any field there.", "check_against_measurements": {"summary": "The barriers were compared with published measurements on 249 pairs, whatever face was measured and with a pair's two barriers related by its measured gap, and were 0.45 eV off for electrons and 0.53 for holes (root mean square), with the largest misses on wide gaps. Their differences between two substrates under one metal beat predicting none, though for electrons only narrowly without the gaps of over 5 eV, but those between two metals on one substrate didn't: they were 0.44 eV off against 0.38, though 70% of those measured at 0.2 eV or more had the right sign. The works were compared with those of 62 pairs, mostly from liquid drops on ceramics or glass and then raised by 28% (the median by which the solid metals' calculated surface energies exceed their liquids' measured surface tensions), and were 0.76 J/m² too high on average, most of all on nitrides, SiC and diamond, and their differences were worse than predicting none (1.04 against 0.54 J/m²). The dipole is unchecked. Where two metals' barriers were calculated to differ by 0.65 eV or more, the measured difference was typically a third of that, so a ranking of metals is the calculation's, and may not hold in real contacts. The 25 electron barriers that were calculated at 0.6 eV or less, with 1.5 eV or more for holes, were 0.5 eV too low on average. About a fifth of the library was added after this comparison: most of its magnets, ordered alloys and semimetals, every crystal of over 24 atoms, and those with Pr, Nd or a noble gas. Eleven electron barriers with those metals, seven of them Cr's, were then 0.77 eV off, or 0.43 without Cr on BN, which was 2.2 eV too low. Three more were stopped unfinished.", "properties": {"electron barrier": {"bar": "missed, with an error in a change of substrate of 0.63 eV, against a bar of 0.40 and 1.31 for predicting no change", "least_change_taken_as_resolved": "0.65 eV"}, "hole barrier": {"bar": "missed, with an error in a change of substrate of 0.80 eV, against a bar of 0.40 and 1.71 for predicting no change", "least_change_taken_as_resolved": "0.8 eV"}}, "failed": {"a barrier's change between two metals on one substrate": "an error of 0.44 eV, against a bar of 0.40 and 0.38 for predicting no change", "work of separation": "an error in a change of 1.04 J/m², against a bar of 0.45 and 0.54 for predicting no change"}}, "known_limit": "Against measurements of liquid metals on crystals with a gap, this method's works of separation did worse than predicting no change. They are those of ideal, clean faces, and can be many times the measured ones, above all on diamond, SiC and nitrides. Our DFT code often warns that a k-mesh, which is shifted off Γ, lacks the crystal's symmetry. For 107 bulk crystals with that warning, the HSE06 gaps were within 0.1 eV of VASP's. Its effect on the slabs is untested.", "warnings": ["Nothing tests how far the two crystals would react in time, or whether this interface could be grown. Other faces, endings or oxygen contents can give very different values."], "caution": "Some of these results are doubtful; see the notes after them.", "substrate": {"formula": "ZnTe", "space_group": "F-43m", "lattice_lengths_A": [6.085, 6.085, 6.085], "face": "(110)", "cells_in_the_ending": 1, "outer_planes_before_relaxing": "ZnTe, ZnTe at 2.2 Å", "on_the_relaxed_bare_face": "each element's outermost atom lies at a depth of 0.0 Å for Te and 0.7 Å for Zn", "hse06_gap_eV": 2.03, "r2scan_rvv10_gap_without_spin_orbit_coupling_eV": 1.83, "spin_orbit_coupling_included": true, "bare_ionisation_energy_eV": 5.37, "bare_electron_affinity_eV": 3.33}, "film": {"formula": "Th", "space_group": "Fm-3m", "lattice_lengths_A": [5.022, 5.022, 5.022], "face": "(110)", "cells_in_the_ending": 1, "outer_planes_before_relaxing": "Th, Th at 1.8 Å", "note": "The lattice lengths are the unstrained crystal's, and the bare levels the strained film's.", "bare_work_function_eV": 3.18}, "fit": "3 cells of Th(110) on 2 of ZnTe(110), with [1-1-2] along [001], in 52.4 Å² and 57 atoms; the film is strained by −1.1% and −1.1% in the plane and +1.2% along its normal", "values": {"electron_barrier_eV": 0.98, "hole_barrier_eV": 1.05, "work_of_separation_J_per_m2": 1.74, "shortest_distance_across_A": 2.98, "interface_dipole_eV": -1.14}, "standard_errors": {}, "definitions": {"electron_barrier_eV": "The substrate's conduction edge less the Fermi level.", "hole_barrier_eV": "The Fermi level less the substrate's valence edge.", "work_of_separation_J_per_m2": "The energy to part the interface into two relaxed slabs, with the film still strained.", "shortest_distance_across_A": "The shortest distance between an atom of the substrate and one of the film.", "interface_dipole_eV": "How far joining raises the film's levels against the substrate's, from where a common vacuum level puts them."}, "search": ["the learned potential PET-MAD, with D3's dispersion, relaxed 32 placings, and has a work of separation of 1.81 J/m² for this one", "ZnTe ends, before relaxing and in one cell of its face, in ZnTe, ZnTe at 2.2 Å"], "other_endings": [], "bonding": "shortest distance across 2.98 Å (Th–Zn, the film's atom first); contacts within 1.17 times their covalent radii and 0.7 Å of both atoms' shortest: Th–Zn 21.0 per nm² at 2.98–3.66 Å, Th–Te 17.2 per nm² at 3.07–3.77 Å", "structure": {"cell_A": [[0.0, 6.085, 0.0], [-8.606, 0.0, 0.0], [0.0, 0.0, 43.2]], "symbols": "Zn Te Zn Te Zn Te Zn Te Zn Te Zn Te Zn Te Zn Te Zn Te Zn Te Zn Te Zn Te Zn Te Zn Te Zn Te Zn Te Zn Te Zn Te Th Th Th Th Th Th Th Th Th Th Th Th Th Th Th Th Th Th Th Th Th", "substrate_atoms": 36, "positions_from_the_learned_potential_A": [[-4.31, 5.62, 7.56], [-2.15, 4.4, 6.83], [-2.15, 3.06, 9.09], [-4.31, 1.53, 9.19], [-4.3, 6.07, 11.34], [-2.15, 4.55, 11.3], [-2.15, 3.04, 13.46], [-4.3, 1.52, 13.46], [-4.3, 0.0, 15.61], [-2.15, 4.56, 15.61], [-2.15, 3.04, 17.77], [-4.3, 1.52, 17.77], [-4.32, 0.06, 19.96], [-2.16, 4.61, 19.82], [-2.14, 2.83, 21.75], [-4.36, 1.48, 22.26], [-3.2, 2.55, 24.98], [-2.06, 4.75, 23.53], [-0.01, 5.62, 7.56], [-6.46, 4.4, 6.83], [-6.46, 3.06, 9.09], [-0.0, 1.53, 9.19], [-8.61, 6.07, 11.34], [-6.45, 4.55, 11.3], [-6.45, 3.04, 13.46], [0.0, 1.52, 13.46], [0.0, 0.0, 15.61], [-6.45, 4.56, 15.61], [-6.45, 3.04, 17.77], [0.0, 1.52, 17.77], [-8.59, 0.03, 19.94], [-6.44, 4.6, 19.91], [-6.41, 3.12, 22.01], [-8.51, 1.5, 22.19], [-0.95, 0.99, 24.85], [-6.4, 4.67, 24.32], [-6.18, 1.62, 36.37], [-3.31, 2.63, 34.75], [-3.3, 5.67, 33.01], [-3.3, 2.63, 31.33], [-3.41, 5.71, 29.61], [-3.48, 2.7, 27.95], [-3.66, 5.69, 25.98], [-0.44, 3.65, 36.37], [-6.17, 4.66, 34.75], [-6.17, 1.62, 33.01], [-6.17, 4.65, 31.33], [-6.3, 1.65, 29.35], [-6.34, 4.69, 27.7], [-6.43, 1.6, 25.2], [-3.31, 5.68, 36.37], [-0.44, 0.6, 34.75], [-0.43, 3.64, 33.01], [-0.43, 0.6, 31.33], [-0.49, 3.76, 29.66], [-0.59, 0.79, 27.83], [-0.49, 3.92, 26.1]], "relaxed_positions_A": [[-4.31, 5.62, 7.56], [-2.15, 4.4, 6.83], [-2.15, 3.06, 9.09], [-4.31, 1.53, 9.19], [-4.3, 6.07, 11.34], [-2.15, 4.55, 11.3], [-2.15, 3.04, 13.46], [-4.3, 1.52, 13.46], [-4.3, 0.0, 15.61], [-2.15, 4.56, 15.61], [-2.15, 3.04, 17.77], [-4.3, 1.52, 17.77], [-4.32, 0.05, 19.98], [-2.16, 4.59, 19.83], [-2.15, 2.83, 21.79], [-4.37, 1.48, 22.25], [-3.17, 2.53, 25.02], [-2.07, 4.79, 23.52], [-0.01, 5.62, 7.56], [-6.46, 4.4, 6.83], [-6.46, 3.06, 9.09], [-0.0, 1.53, 9.19], [-8.61, 6.07, 11.34], [-6.45, 4.55, 11.3], [-6.45, 3.04, 13.46], [0.0, 1.52, 13.46], [0.0, 0.0, 15.61], [-6.45, 4.56, 15.61], [-6.45, 3.04, 17.77], [0.0, 1.52, 17.77], [-8.6, 0.03, 19.98], [-6.46, 4.61, 19.89], [-6.43, 3.1, 21.99], [-8.52, 1.49, 22.21], [-0.93, 1.05, 24.98], [-6.4, 4.6, 24.36], [-6.33, 1.77, 36.48], [-3.46, 2.78, 34.87], [-3.46, 5.82, 33.12], [-3.45, 2.78, 31.44], [-3.45, 5.82, 29.69], [-3.51, 2.75, 27.97], [-3.62, 5.63, 26.04], [-0.59, 3.8, 36.48], [-6.33, 4.81, 34.87], [-6.33, 1.77, 33.12], [-6.32, 4.81, 31.44], [-6.32, 1.74, 29.45], [-6.33, 4.79, 27.79], [-6.39, 1.56, 25.31], [-3.46, 5.83, 36.48], [-0.59, 0.76, 34.87], [-0.59, 3.8, 33.12], [-0.58, 0.75, 31.44], [-0.57, 3.8, 29.73], [-0.53, 0.79, 27.92], [-0.52, 4.0, 26.11]], "largest_force_eV_per_A": 0.047}, "notes_on_the_results": {"warnings": ["The joined cell has rearranged, moving an atom of Zn in ZnTe by 2.9 Å, and another search could end elsewhere.", "The crystals have begun to react or mix, and the values include that. These atoms have lost at least half of their shortest bonds to their own crystal, and are bonded to the other: 1 Te of ZnTe (from Zn to Th)."]}, "run_times": ["structure search with the learned potential PET-MAD and D3 (57 atoms): 104 s on 16 vCPUs (AMD EPYC).", "r²SCAN+rVV10 potentials and edges of a bulk crystal in our DFT code (2 atoms): 4 s on 16 vCPUs (AMD EPYC).", "HSE06 band edges of a bulk crystal in our DFT code (2 atoms): 26 s on 16 vCPUs (Intel Xeon).", "r²SCAN+rVV10 relaxation of a slab in our DFT code, 3 runs (21 to 57 atoms): 27 to 390 s each on 16 vCPUs (AMD EPYC).", "r²SCAN+rVV10 single point of a slab in our DFT code, 3 runs (21 to 57 atoms): 41 to 317 s each on 16 vCPUs (AMD EPYC, Intel Xeon)."]}